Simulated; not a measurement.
{"series": "Competing phases: perovskite SrZrO₃ with 2 M for Zr in 8 formula units, with its cations in a quasi-random order, stress-free", "what_changes": "M", "about": "These values are gathered from the members' own records, and the series may have further members that aren't given here. A pair of members is compared in the methods that have both. The methods disagree on it if two put it in opposite orders, each by more than any stated margin, and it's otherwise too close to tell if one is within that margin. Signs are counted likewise. A percentage is null where the mean size is within the margin. Agreement between methods doesn't show that they're right.", "quantities": [{"quantity": "its energy over the compounds into which it could split, in meV per formula unit", "methods_and_checks": ["DFT in VASP at 0 K, in small ordered cells, from structures that the learned potential PET-MAD proposed. Each functional has its own relaxations, but for HSE06, which is on the r²SCAN+rVV10 structures. For such cells it has no check against measurements. A doped cell is one arrangement in one shape of cell, either of which can decide the sign of a change."], "members": [{"member": "Hf", "note": "As the cell repeats, its added Hf atoms form endless rows of sites under 4 Å apart.", "r²SCAN+rVV10": 1.3, "PBEsol": 0.5, "LDA": 0.6, "HSE06": -0.3}, {"member": "Sn", "note": "As the cell repeats, its added Sn atoms form endless rows of sites under 4 Å apart.", "r²SCAN+rVV10": -24.9, "PBEsol": -29.4, "LDA": -29.8, "HSE06": -24.0}], "agreement": {"margin": 1.5, "all methods": {"on_each_member's_sign": {"agree": 1, "disagree": 0, "too_close_to_tell": 1}, "on_each_pair's_order": {"agree": 1, "disagree": 0}}, "PBEsol against r²SCAN+rVV10": {"on_each_member's_sign": {"agree": 1, "disagree": 0, "too_close_to_tell": 1}, "on_each_pair's_order": {"agree": 1, "disagree": 0}, "mean_difference": -2.65, "mean_absolute_difference_as_percent_of_the_mean_size": 20.2, "mean_absolute_difference_in_changes_between_members_as_percent_of_their_mean_size": 14.1}, "LDA against r²SCAN+rVV10": {"on_each_member's_sign": {"agree": 1, "disagree": 0, "too_close_to_tell": 1}, "on_each_pair's_order": {"agree": 1, "disagree": 0}, "mean_difference": -2.8, "mean_absolute_difference_as_percent_of_the_mean_size": 21.4, "mean_absolute_difference_in_changes_between_members_as_percent_of_their_mean_size": 16.0}, "HSE06 against r²SCAN+rVV10": {"on_each_member's_sign": {"agree": 1, "disagree": 0, "too_close_to_tell": 1}, "on_each_pair's_order": {"agree": 1, "disagree": 0}, "mean_difference": -0.35, "mean_absolute_difference_as_percent_of_the_mean_size": 9.5, "mean_absolute_difference_in_changes_between_members_as_percent_of_their_mean_size": 9.5}}}]}